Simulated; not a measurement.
{"formula": "Sr8Sc", "space_group": "I4/mmm", "property": "orbital make-up of the electronic states", "method": {"name": "r²SCAN, with Löwdin's projections of the states", "program": "our DFT code", "known_error": "In our tests on 61 crystals, our DFT code and VASP agreed within 0.05 eV on a centre and 1 point on a share nine times in ten, but another choice of orbitals often changes a share by 10 to 60% of itself, and typically moves a centre by 0.1 eV, or by 0.3 for an early metal's d and 0.7 for a metal's p."}, "notes": ["Our DFT code projects the states on free atoms' orbitals, made orthogonal by Löwdin's method, and our own script averages over energy, so counts and shares are approximate.", "A shell's centre is the mean energy of the middle 80% of its filled states, over all its element's atoms, and its marks are the means around their 10% and 90% points. Its count includes its share of the bonds, so a formally empty shell has one too.", "Energies are from the Fermi level, and states are counted down to −17 eV. A shell may have gaps between its marks, so its centre is a mean and needn't be a level. Weight in a distant band can pull a mark far out, and the centre too.", "Densities of states are of both spins, and are converged to about 5%, except beside narrow peaks and in dips. Those at the Fermi level are averaged over about 0.1 eV, so beside a steep edge they take in its tail.", "The rest of the states lies in shells that aren't named, such as most elements' outer s, or in no orbital, as between the atoms. Most metals' empty p shells aren't projected on, so their neighbours' counts and shares take in part of that weight.", "The empty d shell of Sr is projected on for the shares, and not for the counts.", "The d shells of Sr and Sc are wide enough to take in part of the neighbours' states, so their weight in the filled states and at the Fermi level can be too high.", "The remaining notes are on the crystal's structure and ground state.", "r²SCAN can give a metal moments that are too large, or that the real one lacks, and can choose the wrong order."], "structure": {"cell": {"a": 12.399, "c": 6.102}, "sites": [["Sc", "2a", 0, 0, 0], ["Sr", "8h", 0.3436, 0.3436, 0], ["Sr", "8i", 0.3221, 0, 0]], "relaxed_in": "r²SCAN", "starting_structure": "a guess, made by putting other elements into a known structure and scaling its cell"}, "values": {"filled_shells": {"Sc 3d": {"electrons_per_atom": 1.7, "centre_eV": -0.4, "lower_mark_eV": -1.1, "upper_mark_eV": -0.1}}, "states_at_the_fermi_level_per_eV_per_atom": 1.13, "mean_states_per_eV_per_atom_in_ranges_from_the_fermi_level": {"−1.5 to 0 eV": 0.95, "−0.3 to 0 eV": 1.4, "0 to 0.3 eV": 1.01, "0 to 1.5 eV": 1.74}, "shares_at_the_fermi_level_percent": {"Sr 4d": 65, "Sc 3d": 14, "the rest": 21}, "states_at_the_fermi_level_per_eV_per_atom_of_its_element": {"Sc 3d": 1.4, "Sr 4d": 0.83}}, "ground_state": {"method": "r²SCAN", "program": "our DFT code", "energy_above_hull_meV_per_atom": 130, "magnetic_order": "antiferromagnetic"}, "notes_on_the_results": {"notes": ["Within 1.5 eV of the Fermi level the density of states, per eV and atom and averaged over about 0.1 eV, is highest (2.75) at +1.15 eV. Within 1.5 eV of the Fermi level it is lowest (0.55) at the lower end of that range."]}, "run_times": {"this_property": ["Our DFT code, r²SCAN single point with density of states, 2 runs (18 atoms, 54 k-points, 396-point k-mesh for the density of states, spin-polarised): 2.9 to 3.1 min each on 16 vCPUs (AMD EPYC).", "Of these, the runs added for the analysis of the shells (methods run: r²SCAN) used 50 vCPU-minutes.", "Of these, the runs added for the analysis of the Fermi level (methods run: r²SCAN) used 47 vCPU-minutes.", "A calculation may also rest on runs that weren't added for it."]}}